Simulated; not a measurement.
{"subject": "Segregation of Ni to the Σ13 (320)[001] symmetric tilt boundary of Cu (fcc)", "series": ["Guests at the Σ13 (320)[001] symmetric tilt boundary of Cu (fcc), in which the guest changes", "Ni at the grain boundaries of Cu (fcc), in which the boundary changes", "Ni at the Σ13 (320)[001] symmetric tilt boundary of fcc metals, in which the host changes"], "method": "Plane-wave PAW r²SCAN, at a cutoff of 480 eV, with no spin–orbit coupling, zero-point energy or entropy. The periodic cell has 150 sites and one guest for every 0.69 nm² of the boundary, 8.4 Å from its images. Its size is fixed, and its second boundary, whose atoms are held, is 12.6 Å away. The learned potential PET-MAD proposed forms at the boundary from 23 starts. r²SCAN relaxed 11 of those forms, mostly the likeliest to be lowest. The perfect crystal, in a cell of 108 sites, was searched likewise. The starts had the guest both on sites and in holes, and an atom that it replaces goes to the perfect crystal. A guest beside a vacancy wasn't tried, and a large one may lie lower there. Relaxations ran to 0.015 eV/Å, looser than the program's default, on 6 k-points with a Gaussian smearing of 0.25 eV. Each energy is a single point on 35 k-points, at a smearing of 0.15 eV, with a search for lower electronic states, extrapolated to no smearing. In those the program solves a few k-points and interpolates to the rest, which isn't its default, and the search's trials take a coarser mesh. The other cells' meshes are about as dense. The other methods are such single points on r²SCAN's lowest structures, scaled to their own volume of Cu: PBEsol (360 eV, lengths × 0.9964) and RPBE (360 eV, lengths × 1.0269). Neighbours are an element's atoms up to 1.25 times as far as its nearest. A segregation energy is a form's energy less that of the guest's lowest form in the perfect crystal, so a negative one means that the boundary binds it. Whether the guest would dissolve or precipitate isn't tested.", "known_errors": "In our tests on 14 cases in metals, twice the area moved the lowest segregation energy by 0.04 eV on average (6% of the mean size, and at most 0.20 eV), and the change in the work of separation by 0.05 eV on average (5% of the mean size, and at most 0.39 eV). Harder searches on other potentials found a form over 0.05 eV lower, in the bulk or at the boundary, in none of 40 random cases, and on the faces in 1 of 40.", "lab_check": "This sort missed its lab check, of segregation energies in metals. Differences between guests' enthalpies in one metal were off by 0.43 eV, or 139% of their measured size. The median of three of our higher-energy boundaries stood for a polycrystal. Ours is the lowest site's energy at 0 K, while a measurement is made hot, and averages over many sites.", "clean_boundary": {"method": "r²SCAN", "crystal": "fcc", "sigma": 13, "disorientation_deg": 22.62, "energy_J_m2": 0.842, "excess_volume_A": 0.23, "work_of_separation_J_m2": 3.01, "roomiest_hole_radius_A": 1.97, "roomiest_hole_radius_in_the_bulk_A": 1.79, "repeat_in_coincidence_cells": 1, "found_by": "A search of 3,648 trials on interatomic potentials, ranked by the learned PET-MAD, varied the grains' slide, the boundary's number of atoms and its repeat, at the crystal's composition. r²SCAN relaxed the lowest candidates, and this is the lowest of those that ended soundly, or the simplest that ties with it. Another form lies within 3% of its energy."}, "in_the_perfect_crystal": [{"form": "in place of Cu", "r²SCAN": {"site_without_the_guest": {"neighbours": "12 Cu at a mean 2.53 Å", "Voronoi_volume_A3": 11.4}, "guest_to_neighbours_A": {"Cu": [2.51, 2.51, 2.52, 2.52, 2.52, 2.52, 2.52, 2.52, 2.52, 2.52, 2.52, 2.52]}, "guest_Voronoi_volume_A3": 11.3, "largest_move_of_the_host_A": 0.01, "guest_Bader_charge_e": -0.08}}], "at_the_boundary": [{"form": "in place of Cu, 3.4 Å from the plane", "such_places_per_nm2": 8.68, "r²SCAN": {"site_without_the_guest": {"neighbours": "12 Cu at a mean 2.52 Å", "Voronoi_volume_A3": 11.3}, "guest_to_neighbours_A": {"Cu": [2.35, 2.45, 2.46, 2.47, 2.5, 2.5, 2.52, 2.53, 2.53, 2.54, 2.64, 2.64]}, "guest_Voronoi_volume_A3": 11.1, "largest_move_of_the_host_A": 0.03, "guest_Bader_charge_e": -0.09, "segregation_energy_eV": 0.0}}, {"form": "in place of Cu, 2.5 Å from the plane", "such_places_per_nm2": 8.68, "r²SCAN": {"site_without_the_guest": {"neighbours": "12 Cu at a mean 2.52 Å", "Voronoi_volume_A3": 11.3}, "guest_to_neighbours_A": {"Cu": [2.43, 2.43, 2.45, 2.45, 2.45, 2.48, 2.5, 2.54, 2.54, 2.6, 2.6, 2.6]}, "guest_Voronoi_volume_A3": 11.1, "largest_move_of_the_host_A": 0.03, "guest_Bader_charge_e": -0.09, "segregation_energy_eV": 0.03}}, {"form": "in place of Cu, 2.7 Å from the plane", "such_places_per_nm2": 8.68, "r²SCAN": {"site_without_the_guest": {"neighbours": "12 Cu at a mean 2.55 Å", "Voronoi_volume_A3": 11.8}, "guest_to_neighbours_A": {"Cu": [2.48, 2.48, 2.49, 2.49, 2.5, 2.52, 2.55, 2.55, 2.56, 2.56, 2.57, 2.74]}, "guest_Voronoi_volume_A3": 11.5, "largest_move_of_the_host_A": 0.03, "guest_Bader_charge_e": -0.07, "segregation_energy_eV": 0.04}}, {"form": "in place of Cu, on the plane", "such_places_per_nm2": 4.34, "r²SCAN": {"site_without_the_guest": {"neighbours": "11 Cu at a mean 2.51 Å", "Voronoi_volume_A3": 11.8}, "guest_to_neighbours_A": {"Cu": [2.46, 2.46, 2.48, 2.48, 2.48, 2.48, 2.5, 2.5, 2.5, 2.5, 2.64]}, "guest_Voronoi_volume_A3": 11.6, "largest_move_of_the_host_A": 0.03, "guest_Bader_charge_e": -0.07, "segregation_energy_eV": 0.04}}, {"form": "in place of Cu, 1.3 Å from the plane", "such_places_per_nm2": 8.68, "r²SCAN": {"site_without_the_guest": {"neighbours": "12 Cu at a mean 2.56 Å", "Voronoi_volume_A3": 11.8}, "guest_to_neighbours_A": {"Cu": [2.46, 2.48, 2.48, 2.5, 2.5, 2.51, 2.53, 2.57, 2.59, 2.59, 2.64, 2.64]}, "guest_Voronoi_volume_A3": 11.5, "largest_move_of_the_host_A": 0.03, "guest_Bader_charge_e": -0.08, "segregation_energy_eV": 0.06}}, {"form": "in place of Cu, 1.1 Å from the plane (the tightest site)", "such_places_per_nm2": 8.68, "r²SCAN": {"site_without_the_guest": {"neighbours": "10 Cu at a mean 2.46 Å", "Voronoi_volume_A3": 11.3}, "guest_to_neighbours_A": {"Cu": [2.25, 2.35, 2.4, 2.4, 2.42, 2.43, 2.49, 2.49, 2.51, 2.65]}, "guest_Voronoi_volume_A3": 11.1, "largest_move_of_the_host_A": 0.05, "guest_Bader_charge_e": -0.14, "segregation_energy_eV": 0.08}}, {"form": "in place of Cu, on the plane (the roomiest site)", "such_places_per_nm2": 4.34, "r²SCAN": {"site_without_the_guest": {"neighbours": "13 Cu at a mean 2.68 Å", "Voronoi_volume_A3": 13.4}, "guest_to_neighbours_A": {"Cu": [2.63, 2.63, 2.63, 2.63, 2.64, 2.65, 2.65, 2.65, 2.65, 2.68, 2.68, 2.73, 2.73]}, "guest_Voronoi_volume_A3": 13.2, "largest_move_of_the_host_A": 0.03, "guest_Bader_charge_e": -0.02, "segregation_energy_eV": 0.2}}], "lowest_form": {"segregation_energy_eV": {"r²SCAN": 0.0, "PBEsol": 0.0, "RPBE": 0.0}, "agreement": "In r²SCAN, PBEsol and RPBE the value is within 0.05 eV of zero."}, "cohesion": {"method": "The cell is parted at the weakest cut that was found for the clean boundary (others may be as weak) by 13 Å of vacuum, with a dipole correction, and relaxed. The change in the work of separation is the guest's energy on the faces less that in its lowest form at the boundary (Rice and Wang's measure), so a positive one strengthens it and a negative one embrittles it. This is ideal brittle parting, with no plasticity, and it matters only as far as the guest gathers there. r²SCAN relaxed 5 of the potential's forms on the faces.", "lab_check": "This sort passed its lab check, of the sign of a guest's effect on cohesion in metals. Most of those measurements are loose, and the size of the change is unchecked.", "with_the_guest_in_its_lowest_form_on_or_just_under_either_face": {"form": "in place of Cu, 3.4 Å beneath the outermost plane of a face", "r²SCAN": {"site_without_the_guest": {"neighbours": "12 Cu at a mean 2.53 Å", "Voronoi_volume_A3": 11.4}, "guest_to_neighbours_A": {"Cu": [2.5, 2.5, 2.5, 2.51, 2.51, 2.51, 2.51, 2.52, 2.52, 2.52, 2.54, 2.54]}, "guest_Voronoi_volume_A3": 11.2, "largest_move_of_the_host_A": 0.04, "guest_Bader_charge_e": -0.08, "change_in_work_function_eV": 0.02, "segregation_energy_eV": 0.01}, "change_in_work_of_separation_eV_per_guest": {"r²SCAN": 0.01, "PBEsol": 0.01, "RPBE": 0.02}, "at_this_coverage": {"r²SCAN": {"J_m2": 0.0, "percent_of_the_clean_work": 0.1}}, "agreement": "In r²SCAN, PBEsol and RPBE the value is within 0.05 eV of zero."}, "with_the_guest_left_where_that_cut_finds_it": "the same form"}, "structure": {"about": "The lowest form at the boundary, relaxed in r²SCAN, in Å, from the guest outwards. The boundary is normal to z.", "cell": [[5.363, 6.446, 0.0], [-5.363, 6.446, 0.0], [0.0, 0.0, 25.242]], "atoms": "Ni 0.00 0.00 0.00; Cu 0.00 -0.50 2.30; Cu -1.78 1.47 -0.85; Cu 1.78 1.47 -0.85; Cu 0.00 0.48 -2.42; Cu 1.78 -1.00 -1.45; Cu -1.78 -1.00 -1.44; Cu 0.00 2.42 0.70; Cu -1.78 -1.51 0.98; Cu 1.78 -1.51 0.98; Cu 0.00 -2.51 -0.39; Cu 1.78 0.99 1.67; Cu -1.78 0.99 1.68; Cu 0.00 2.95 -1.83; Cu 0.00 -2.00 -2.88; Cu 3.57 0.01 -0.01; Cu -3.57 0.00 -0.01; Cu 0.00 -3.03 2.16; Cu 0.00 1.93 3.43; Cu -1.79 1.96 -3.33; Cu 1.79 1.96 -3.33; Cu 3.57 -0.50 2.30; Cu -3.57 -0.50 2.30; Cu -1.79 -1.85 3.43; Cu 1.79 -1.85 3.43; Cu -1.79 3.92 -0.38; Cu 1.79 3.92 -0.38; Cu -1.79 -3.50 -1.83; Cu 1.79 -3.50 -1.83; Cu 1.79 -0.50 -3.93; Cu -1.79 -0.50 -3.93; Cu 3.57 0.49 -2.43; Cu -3.57 0.49 -2.43; Cu -1.78 3.42 2.16; Cu 1.78 3.42 2.16; Cu -1.79 -4.02 0.71; Cu 1.79 -4.02 0.71; Cu 0.00 -0.50 4.56; Cu 0.00 0.96 -4.90; Cu 3.57 -2.00 -2.87; Cu -3.57 -2.00 -2.87; Cu 0.00 4.93 0.98; Cu 0.00 -4.97 -0.85; Cu 3.57 1.92 3.42; Cu -3.57 1.92 3.42; Cu 0.00 3.45 -4.30; Cu -1.79 -3.00 -4.30; Cu 1.79 -3.00 -4.30; Cu -1.78 1.00 5.16; Cu 1.79 1.00 5.16; Cu 0.00 -1.49 -5.37; Cu 0.00 -3.03 4.70; Cu 0.00 -4.49 -3.33; Cu 0.00 5.44 -1.45; Cu 0.00 -5.45 1.69; Cu 0.00 4.61 3.43; Cu -3.57 -0.50 4.56; Cu 3.58 -0.50 4.56; Cu -1.79 3.42 4.70; Cu 1.79 3.42 4.70; Cu 3.57 0.96 -4.90; Cu -3.58 0.96 -4.90; Cu -1.79 -1.52 5.88; Cu 1.79 -1.52 5.88; Cu 1.79 2.43 -5.75; Cu -1.79 2.43 -5.75; Cu 0.00 2.43 6.15; Cu -3.58 -1.48 -5.37; Cu 3.57 -1.48 -5.37; Cu 1.79 0.01 -6.47; Cu -1.79 0.01 -6.47; Cu 0.00 0.00 6.87; Cu 0.00 -4.01 -5.75; Cu 0.00 5.94 -3.93; Cu 1.79 -2.49 -6.74; Cu -1.79 -2.49 -6.74; Cu 0.00 -5.45 5.16; Cu -1.79 -4.02 6.14; Cu 1.79 -4.02 6.14; Cu 0.00 1.43 -7.45; Cu 0.00 4.92 5.88; Cu 0.00 -2.53 7.24; Cu -3.58 0.00 6.87; Cu 3.58 0.00 6.87; Cu 0.00 3.96 -6.74; Cu 0.00 -0.99 -7.92; Cu -1.79 1.47 7.71; Cu 1.79 1.47 7.71; Cu 3.57 1.43 -7.45; Cu -3.58 1.43 -7.45; Cu -1.79 3.92 7.25; Cu 1.79 3.92 7.25; Cu -1.79 -1.01 8.31; Cu 1.79 -1.01 8.31; Cu 3.57 -0.99 -7.92; Cu -3.58 -0.99 -7.92; Cu 1.79 2.93 -8.06; Cu -1.79 2.93 -8.06; Cu 0.00 -3.52 -8.06; Cu 0.00 -6.44 -6.47; Cu 0.00 2.94 8.69; Cu 0.00 -4.98 7.71; Cu 0.00 0.48 9.29; Cu 1.79 0.50 -9.19; Cu -1.79 0.50 -9.19; Cu 1.79 -3.51 8.69; Cu -1.79 -3.51 8.69; Cu 1.79 -2.17 -9.19; Cu -1.79 -2.17 -9.19; Cu 0.00 5.43 8.32; Cu 0.00 -2.01 9.74; Cu -3.57 0.48 9.29; Cu 3.58 0.48 9.29; Cu 0.00 4.27 -9.19; Cu 0.00 -0.99 -10.46; Cu -1.79 1.95 10.19; Cu 1.79 1.95 10.19; Cu -3.58 -2.01 9.74; Cu 3.58 -2.01 9.74; Cu 1.79 2.93 -10.32; Cu -1.79 2.93 -10.32; Cu 0.00 -3.52 -10.32; Cu 0.00 -5.94 -9.19; Cu -1.79 -0.51 10.79; Cu 1.79 -0.51 10.79; Cu 0.00 1.43 -10.93; Cu 3.57 -0.99 -10.46; Cu -3.58 -0.99 -10.46; Cu 0.00 -4.50 10.19; Cu 3.57 1.43 -10.93; Cu -3.58 1.43 -10.93; Cu 0.00 3.44 11.17; Cu 1.79 -3.00 11.17; Cu -1.79 -3.00 11.17; Cu 0.00 0.96 11.77; Cu -1.79 -2.49 -11.64; Cu 1.79 -2.49 -11.64; Cu -1.79 0.01 -11.91; Cu 1.79 0.01 -11.91; Cu 0.00 3.95 -11.64; Cu 0.00 5.94 10.79; Cu 0.00 -1.49 12.24; Cu -3.57 0.96 11.77; Cu 3.58 0.96 11.77; Cu -3.58 -1.49 12.24; Cu 3.58 -1.49 12.24; Cu -1.79 2.43 12.61; Cu 1.79 2.43 12.61; Cu 0.00 -4.02 12.61; Cu 0.00 -6.44 -11.91"}, "run_times": ["relaxations with the learned potential PET-MAD, which propose the guest's sites, 3 runs (108 to 150 atoms): 90 to 281 s each on 16 vCPUs (AMD EPYC, Intel Xeon).", "r²SCAN relaxation, 4 runs (108 to 109 atoms): 104 to 298 s each on 8 vCPUs (AMD EPYC).", "r²SCAN single point, with a search for lower electronic states, in the DFT code, 3 runs (108 to 150 atoms): 27 to 68 s each on one H200.", "PBEsol stresses of the perfect crystal, for its lattice, in the DFT code (1 atoms): 4 s on 16 vCPUs (AMD EPYC).", "PBEsol single point, with a search for lower electronic states, in the DFT code, 2 runs (108 atoms): 322 to 393 s each on 8 vCPUs (AMD EPYC).", "RPBE stresses of the perfect crystal, for its lattice, in the DFT code (1 atoms): 5 s on 16 vCPUs (AMD EPYC).", "RPBE single point, with a search for lower electronic states, in the DFT code, 2 runs (108 atoms): 355 to 446 s each on 8 vCPUs (AMD EPYC).", "r²SCAN relaxation, 13 runs (150 to 151 atoms): 195 to 1,463 s each on 16 vCPUs (AMD EPYC, Intel Xeon).", "r²SCAN relaxation, 10 runs (150 atoms): 11 to 29 s each on one H100.", "r²SCAN single point, with a search for lower electronic states, in the DFT code (150 atoms): 1,028 s on 16 vCPUs (AMD EPYC).", "r²SCAN single point, with a search for lower electronic states, in the DFT code, 9 runs (150 atoms): 38 to 54 s each on one H100.", "PBEsol single point, with a search for lower electronic states, in the DFT code, 2 runs (150 atoms): 26 to 36 s each on one H100.", "PBEsol single point, with a search for lower electronic states, in the DFT code, 2 runs (150 atoms): 26 to 31 s each on one H200.", "RPBE single point, with a search for lower electronic states, in the DFT code, 2 runs (150 atoms): 35 to 37 s each on one H100.", "RPBE single point, with a search for lower electronic states, in the DFT code, 2 runs (150 atoms): 22 to 34 s each on one H200."]}